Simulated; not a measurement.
{"formula": "Sc4SBr6", "space_group": "Pbam", "property": "orbital make-up of the electronic states", "method": {"name": "r²SCAN+rVV10, with Löwdin's projections of the states", "program": "our DFT code", "known_error": "In our tests on 61 crystals, our DFT code and VASP agreed within 0.05 eV on a centre and 1 point on a share nine times in ten, but another choice of orbitals often changes a share by 10 to 60% of itself, and typically moves a centre by 0.1 eV, or by 0.3 for an early metal's d and 0.7 for a metal's p."}, "notes": ["Our DFT code projects the states on free atoms' orbitals, made orthogonal by Löwdin's method, and our own script averages over energy, so counts and shares are approximate.", "A shell's centre is the mean energy of the middle 80% of its filled states, over all its element's atoms, and its marks are the means around their 10% and 90% points. Its count includes its share of the bonds, so a formally empty shell has one too.", "Energies are from the Fermi level, and states are counted down to −17 eV. A shell may have gaps between its marks, so its centre is a mean and needn't be a level. Weight in a distant band can pull a mark far out, and the centre too.", "Densities of states are of both spins, and are converged to about 5%, except beside narrow peaks and in dips. Those at the Fermi level are averaged over about 0.1 eV, so beside a steep edge they take in its tail.", "The rest of the states lies in shells that aren't named, such as most elements' outer s, or in no orbital, as between the atoms. Most metals' empty p shells aren't projected on, so their neighbours' counts and shares take in part of that weight.", "The d shell of Sc is wide enough to take in part of the neighbours' states, so its weight in the filled states and at the Fermi level can be too high.", "These states are calculated without spin–orbit coupling, which would split Br 4p."], "structure": {"cell": {"a": 12.249, "b": 12.855, "c": 3.785}, "sites": [["Sc", "4g", 0.1246, 0.1488, 0], ["Sc", "4h", 0.1056, 0.9199, 0.5], ["S", "2a", 0, 0, 0], ["Br", "4g", 0.2378, 0.8252, 0], ["Br", "4h", 0.0153, 0.2594, 0.5], ["Br", "4h", 0.238, 0.5731, 0.5]], "relaxed_in": "r²SCAN+rVV10", "starting_structure": "a guess, made by putting other elements into another crystal's structure, and relaxing or resizing it with learned potentials"}, "values": {"filled_shells": {"Sc 3d": {"electrons_per_atom": 1.9, "centre_eV": -3.22, "lower_mark_eV": -7.3, "upper_mark_eV": -0.3}, "S 3p": {"electrons_per_atom": 4.6, "centre_eV": -6.08, "lower_mark_eV": -7.1, "upper_mark_eV": -5.0}, "Br 4p": {"electrons_per_atom": 5.4, "centre_eV": -5.22, "lower_mark_eV": -6.5, "upper_mark_eV": -4.0}}, "states_at_the_fermi_level_per_eV_per_atom": 0.32, "mean_states_per_eV_per_atom_in_ranges_from_the_fermi_level": {"−1.5 to 0 eV": 0.24, "−0.3 to 0 eV": 0.27, "0 to 0.3 eV": 0.35, "0 to 1.5 eV": 0.68}, "shares_at_the_fermi_level_percent": {"Sc 3d": 89, "Br 4p": 5, "S 3p": 1, "the rest": 6}, "states_at_the_fermi_level_per_eV_per_atom_of_its_element": {"Sc 3d": 0.78, "S 3p": 0.02, "Br 4p": 0.029}}, "ground_state": {"method": "r²SCAN+rVV10", "program": "our DFT code", "energy_above_hull_meV_per_atom": 10, "magnetic_order": "none"}, "notes_on_the_results": {"notes": ["Within 1.5 eV of the Fermi level the density of states, per eV and atom and averaged over about 0.1 eV, is highest (1.87) at the upper end of that range. Unaveraged, it is under 0.002, as in a gap or a very light band, from about −3.34 to −1.14 eV."]}, "run_times": {"this_property": ["Our DFT code, r²SCAN+rVV10 single point with density of states (22 atoms, 81 k-points, 510-point k-mesh for the density of states): 2.1 min on 16 vCPUs (Intel Xeon)."]}}